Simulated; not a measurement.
{"series": "Thermal ALD from TiCpCl3 and Si2Cl6 and then H2", "what_changes": "the film or its face", "about": "These values are gathered from the members' own records, and the series may have further members that aren't given here. A pair of members is compared in the methods that have both. The methods disagree on it if two put it in opposite orders, each by more than any stated margin, and it's otherwise too close to tell if one is within that margin. Signs are counted likewise. A percentage is null where the mean size is within the margin. Agreement between methods doesn't show that they're right.", "quantities": [{"quantity": "the lowest temperature at which one dose of the precursor by itself leaves a C atom a nm² in broken ligands, in K", "methods_and_checks": ["Our own mean-field simulations of thermal ALD on one face of the film, every 25 °C from 50 to 650 °C, with rate constants from plane-wave DFT: rev-vdW-DF2's structures and vibrations, and each functional's single points. Doses are 10 Pa of the precursor for 2 s and 100 Pa of each co-reactant for 10 s. optB88-vdW is close kin to rev-vdW-DF2, and RPBE has no dispersion, which can give a molecule a false barrier to landing. The model has only the film's own surface and buries free carbon only where a quantity says so, so it can miss the decomposition that ends a real window. It assumes that by-products never return, so that an uphill cycle can run, that a dose of Si or B limits itself, and that just one layer of a compound film can react in a cycle, and mixes freely. It also assumes that H and a co-reactant's own species don't crowd the precursor's, though in DFT's layers they do. Many windows rest on that, so a note gives rev-vdW-DF2's value with shared crowding where it differs. Each cycle has its own list of steps, whose choice can change a carbon-bearing precursor's growth hundreds of times, and decide whether there is any. A full layer can jam, since a step's products need their whole size in it, which can give a false lack of growth. Growth can be very sensitive to those sizes: making one residue 7% smaller cut one cycle's a hundredfold, and giving fragments that differ only in H their own sizes, in place of one, moved some onsets by over 200 K, in several functionals alike. Growth counts as the film's where it's near its composition, the precursor doesn't go on depositing with its residues, and no one foreign solid stays favoured, with over one atom a nm² of its foreign elements on the face, through all the doses (in unlimited growth, the precursor's) of the last cycle, or of most of the last ones where they swing. One usually is after some dose, so a real film may be impure. Growth doesn't count as self-limited where a longer dose of the precursor, or of a co-reactant with Al or Zn, was found to raise the deposit steeply, to several layers. All four functionals put every checked deposition from a halide, a carbonyl or RuO4 too far uphill, by about half of its enthalpy's mean size, so a lack of growth, or etching, may be false even where they agree. This model missed our pass mark against published processes (70% of each outcome right, and temperatures within 50 K, better than guessing their median and 75% in order). So did an earlier version, whose cases guided its changes. It ran at its own doses, on flat faces, and is fitted to no case, but wasn't built blind to any. Growth counted, self-limited or not, at any temperature that the paper tried, unless one foreign solid stayed favoured. The figures are rev-vdW-DF2's. Its new cases are too few for a pass. Of 6 processes that grew the metal, it grew it in 3, but all of those are just old cases with one more dose. In 6 that grew an oxide or a nitride, it grew no metal, but nothing else either. For 7 precursors, its temperatures of decomposition were a mean 219 K from the published ones (42% of the absolute temperature; +162 K with its sign), or 120 K (23%; +40 K) if their carbon can become graphite, against 85 K for guessing their median. Many of the published ones are only upper bounds, and one is disputed. On the old cases, which are no test of the changes, it grew the metal in 19 of the 24 that did (RPBE in 4, and rev-vdW-DF2 in 2 if every adsorbate crowds every other), and wrongly in 3 of the 11 that didn't. It was off by 78 K (16%; +58 K) in 18 lowest reported temperatures of growth, against 47 K for guessing, and by 267 K (50%; +255 K) in 8 of decomposition, or 126 K (24%; +37 K) with graphite, against 86 K. Temperatures outside 50 to 650 °C count as those ends, and without graphite 9 of the 15 precursors didn't decompose below 650 °C. Most of the processes that grew the metal burn the ligands of Ru, Rh or Ir, and none confirms the model's growth from a chloride, or of a silicide or an aluminide. The model also missed our pass mark on published processes for Co, Cu, Ni, Pt, W and four nitrides, with no silicide or aluminide among them. They were listed beforehand, but the model was then changed after runs on closely related cycles, and a few weren't calculated. In rev-vdW-DF2 it grew the metal in 13 of 15 that did (7 if every adsorbate crowds every other, and 4 in RPBE), though two of those were only a Cu precursor's own decomposition. The count stayed at 13 until more of nitrogen's steps were added, which made it 14, but that came after these results had been seen, so the gain is no test. It grew the metal in just 2 of 12 more that had been set aside as poorer tests. It grew a conducting nitride in 2 of 10 that did, and only from 450 °C. Of 28 that gave an oxide, another nitride or nothing, it wrongly grew the conductor in 11 (4 with that crowding), and nothing in 14. With O₂ or O₃ as the only co-reactant, all 12 processes of Co, Cu, Ni and W really gave oxides, but it gave the metal in 7. It was off by a mean 122 K (23% of the absolute temperature; +89 K with its sign) in 11 lowest reported temperatures of growth, most of all on the nitrides, against 79 K for guessing their median. In 11 temperatures of decomposition, many only bounds and none on Cu or Ni, it was off by 264 K (51%; +264 K), or 135 K (26%; +84 K) with graphite, against 66 K. Those figures count as 650 °C the 2 that didn't grow below that, and the 7 that didn't decompose (1 with graphite)."], "members": [{"member": "C49-TiSi₂(021)", "note": "None up to 923 K in RPBE. With shared crowding, 798 K. The precursor's carbon has no sink in the model's main runs, so any that stays shuts the face, and limits the growth by assumption. A lack of deposition by the precursor alone, or a window's upper end, is therefore no sign that it's stable. In the other limit, if its carbon can also become graphite with no barrier, which may be too easy, the precursor alone first goes on depositing at 475 °C in rev-vdW-DF2. Only bare C atoms and chains become graphite, so any other fragments can jam the face, and delay that by over 100 K.", "rev-vdW-DF2": 598.0, "r²SCAN+rVV10": 598.0, "optB88-vdW": 573.0}, {"member": "C54-TiSi₂(111)", "note": "None up to 923 K in RPBE. The precursor's carbon has no sink in the model's main runs, so any that stays shuts the face, and limits the growth by assumption. A lack of deposition by the precursor alone, or a window's upper end, is therefore no sign that it's stable. In the other limit, if its carbon can also become graphite with no barrier, which may be too easy, the precursor alone first goes on depositing at 475 °C in rev-vdW-DF2. Only bare C atoms and chains become graphite, so any other fragments can jam the face, and delay that by over 100 K. Near or below the simulated amounts of C*, DFT's layers rebuild the face or react, so their saturation is unsure, and a real face may go on reacting.", "rev-vdW-DF2": 623.0, "r²SCAN+rVV10": 648.0}, {"member": "C54-TiSi₂(131)", "note": "With shared crowding, 573 K. The precursor's carbon has no sink in the model's main runs, so any that stays shuts the face, and limits the growth by assumption. A lack of deposition by the precursor alone, or a window's upper end, is therefore no sign that it's stable. In the other limit, if its carbon can also become graphite with no barrier, which may be too easy, the precursor alone first goes on depositing at 425 °C in rev-vdW-DF2. Only bare C atoms and chains become graphite, so any other fragments can jam the face, and delay that by over 100 K.", "rev-vdW-DF2": 423.0, "optB88-vdW": 423.0, "RPBE": 573.0}, {"member": "TiSi(210)", "note": "With shared crowding, 448 K. The precursor's carbon has no sink in the model's main runs, so any that stays shuts the face, and limits the growth by assumption. A lack of deposition by the precursor alone, or a window's upper end, is therefore no sign that it's stable. In the other limit, if its carbon can also become graphite with no barrier, which may be too easy, the precursor alone first goes on depositing at 350 °C in rev-vdW-DF2. Only bare C atoms and chains become graphite, so any other fragments can jam the face, and delay that by over 100 K.", "r²SCAN+rVV10": 448.0, "RPBE": 748.0}, {"member": "Ti₅Si₃(0001)", "note": "Perhaps lower in rev-vdW-DF2, r²SCAN+rVV10, optB88-vdW and RPBE. The precursor's carbon has no sink in the model's main runs, so any that stays shuts the face, and limits the growth by assumption. A lack of deposition by the precursor alone, or a window's upper end, is therefore no sign that it's stable. In the other limit, if its carbon can also become graphite with no barrier, which may be too easy, the precursor alone still stops up to 650 °C in rev-vdW-DF2. Other residues, or fragments that don't reach bare C, can still shut the face, so that is no sign of stability either.", "rev-vdW-DF2": 323.0, "r²SCAN+rVV10": 323.0, "optB88-vdW": 323.0, "RPBE": 323.0}]}, {"quantity": "the lowest temperature at which the precursor by itself goes on depositing if its carbon can also become graphite with no barrier, in K", "methods_and_checks": ["Our own mean-field simulations of thermal ALD on one face of the film, every 25 °C from 50 to 650 °C, with rate constants from plane-wave DFT: rev-vdW-DF2's structures and vibrations, and each functional's single points. Doses are 10 Pa of the precursor for 2 s and 100 Pa of each co-reactant for 10 s. optB88-vdW is close kin to rev-vdW-DF2, and RPBE has no dispersion, which can give a molecule a false barrier to landing. The model has only the film's own surface and buries free carbon only where a quantity says so, so it can miss the decomposition that ends a real window. It assumes that by-products never return, so that an uphill cycle can run, that a dose of Si or B limits itself, and that just one layer of a compound film can react in a cycle, and mixes freely. It also assumes that H and a co-reactant's own species don't crowd the precursor's, though in DFT's layers they do. Many windows rest on that, so a note gives rev-vdW-DF2's value with shared crowding where it differs. Each cycle has its own list of steps, whose choice can change a carbon-bearing precursor's growth hundreds of times, and decide whether there is any. A full layer can jam, since a step's products need their whole size in it, which can give a false lack of growth. Growth can be very sensitive to those sizes: making one residue 7% smaller cut one cycle's a hundredfold, and giving fragments that differ only in H their own sizes, in place of one, moved some onsets by over 200 K, in several functionals alike. Growth counts as the film's where it's near its composition, the precursor doesn't go on depositing with its residues, and no one foreign solid stays favoured, with over one atom a nm² of its foreign elements on the face, through all the doses (in unlimited growth, the precursor's) of the last cycle, or of most of the last ones where they swing. One usually is after some dose, so a real film may be impure. Growth doesn't count as self-limited where a longer dose of the precursor, or of a co-reactant with Al or Zn, was found to raise the deposit steeply, to several layers. All four functionals put every checked deposition from a halide, a carbonyl or RuO4 too far uphill, by about half of its enthalpy's mean size, so a lack of growth, or etching, may be false even where they agree. This model missed our pass mark against published processes (70% of each outcome right, and temperatures within 50 K, better than guessing their median and 75% in order). So did an earlier version, whose cases guided its changes. It ran at its own doses, on flat faces, and is fitted to no case, but wasn't built blind to any. Growth counted, self-limited or not, at any temperature that the paper tried, unless one foreign solid stayed favoured. The figures are rev-vdW-DF2's. Its new cases are too few for a pass. Of 6 processes that grew the metal, it grew it in 3, but all of those are just old cases with one more dose. In 6 that grew an oxide or a nitride, it grew no metal, but nothing else either. For 7 precursors, its temperatures of decomposition were a mean 219 K from the published ones (42% of the absolute temperature; +162 K with its sign), or 120 K (23%; +40 K) if their carbon can become graphite, against 85 K for guessing their median. Many of the published ones are only upper bounds, and one is disputed. On the old cases, which are no test of the changes, it grew the metal in 19 of the 24 that did (RPBE in 4, and rev-vdW-DF2 in 2 if every adsorbate crowds every other), and wrongly in 3 of the 11 that didn't. It was off by 78 K (16%; +58 K) in 18 lowest reported temperatures of growth, against 47 K for guessing, and by 267 K (50%; +255 K) in 8 of decomposition, or 126 K (24%; +37 K) with graphite, against 86 K. Temperatures outside 50 to 650 °C count as those ends, and without graphite 9 of the 15 precursors didn't decompose below 650 °C. Most of the processes that grew the metal burn the ligands of Ru, Rh or Ir, and none confirms the model's growth from a chloride, or of a silicide or an aluminide. The model also missed our pass mark on published processes for Co, Cu, Ni, Pt, W and four nitrides, with no silicide or aluminide among them. They were listed beforehand, but the model was then changed after runs on closely related cycles, and a few weren't calculated. In rev-vdW-DF2 it grew the metal in 13 of 15 that did (7 if every adsorbate crowds every other, and 4 in RPBE), though two of those were only a Cu precursor's own decomposition. The count stayed at 13 until more of nitrogen's steps were added, which made it 14, but that came after these results had been seen, so the gain is no test. It grew the metal in just 2 of 12 more that had been set aside as poorer tests. It grew a conducting nitride in 2 of 10 that did, and only from 450 °C. Of 28 that gave an oxide, another nitride or nothing, it wrongly grew the conductor in 11 (4 with that crowding), and nothing in 14. With O₂ or O₃ as the only co-reactant, all 12 processes of Co, Cu, Ni and W really gave oxides, but it gave the metal in 7. It was off by a mean 122 K (23% of the absolute temperature; +89 K with its sign) in 11 lowest reported temperatures of growth, most of all on the nitrides, against 79 K for guessing their median. In 11 temperatures of decomposition, many only bounds and none on Cu or Ni, it was off by 264 K (51%; +264 K), or 135 K (26%; +84 K) with graphite, against 66 K. Those figures count as 650 °C the 2 that didn't grow below that, and the 7 that didn't decompose (1 with graphite)."], "members": [{"member": "C49-TiSi₂(021)", "note": "No temperature can be given in RPBE. The precursor's carbon has no sink in the model's main runs, so any that stays shuts the face, and limits the growth by assumption. A lack of deposition by the precursor alone, or a window's upper end, is therefore no sign that it's stable. In the other limit, if its carbon can also become graphite with no barrier, which may be too easy, the precursor alone first goes on depositing at 475 °C in rev-vdW-DF2. Only bare C atoms and chains become graphite, so any other fragments can jam the face, and delay that by over 100 K.", "rev-vdW-DF2": 748.0, "r²SCAN+rVV10": 623.0, "optB88-vdW": 573.0}, {"member": "C54-TiSi₂(111)", "note": "No temperature can be given in RPBE. With shared crowding, 923 K. The precursor's carbon has no sink in the model's main runs, so any that stays shuts the face, and limits the growth by assumption. A lack of deposition by the precursor alone, or a window's upper end, is therefore no sign that it's stable. In the other limit, if its carbon can also become graphite with no barrier, which may be too easy, the precursor alone first goes on depositing at 475 °C in rev-vdW-DF2. Only bare C atoms and chains become graphite, so any other fragments can jam the face, and delay that by over 100 K. Near or below the simulated amounts of C*, DFT's layers rebuild the face or react, so their saturation is unsure, and a real face may go on reacting.", "rev-vdW-DF2": 748.0, "r²SCAN+rVV10": 773.0, "optB88-vdW": 723.0}, {"member": "C54-TiSi₂(131)", "note": "The precursor's carbon has no sink in the model's main runs, so any that stays shuts the face, and limits the growth by assumption. A lack of deposition by the precursor alone, or a window's upper end, is therefore no sign that it's stable. In the other limit, if its carbon can also become graphite with no barrier, which may be too easy, the precursor alone first goes on depositing at 425 °C in rev-vdW-DF2. Only bare C atoms and chains become graphite, so any other fragments can jam the face, and delay that by over 100 K.", "rev-vdW-DF2": 698.0, "r²SCAN+rVV10": 748.0, "optB88-vdW": 698.0, "RPBE": 748.0}, {"member": "TiSi(210)", "note": "The precursor's carbon has no sink in the model's main runs, so any that stays shuts the face, and limits the growth by assumption. A lack of deposition by the precursor alone, or a window's upper end, is therefore no sign that it's stable. In the other limit, if its carbon can also become graphite with no barrier, which may be too easy, the precursor alone first goes on depositing at 350 °C in rev-vdW-DF2. Only bare C atoms and chains become graphite, so any other fragments can jam the face, and delay that by over 100 K.", "rev-vdW-DF2": 623.0, "r²SCAN+rVV10": 648.0, "optB88-vdW": 623.0, "RPBE": 773.0}, {"member": "Ti₅Si₃(0001)", "note": "No temperature can be given in rev-vdW-DF2, r²SCAN+rVV10, optB88-vdW and RPBE. The precursor's carbon has no sink in the model's main runs, so any that stays shuts the face, and limits the growth by assumption. A lack of deposition by the precursor alone, or a window's upper end, is therefore no sign that it's stable. In the other limit, if its carbon can also become graphite with no barrier, which may be too easy, the precursor alone still stops up to 650 °C in rev-vdW-DF2. Other residues, or fragments that don't reach bare C, can still shut the face, so that is no sign of stability either."}], "agreement": {"margin": 25.0, "all methods but RPBE": {"on_each_member's_sign": {"agree": 4, "disagree": 0}, "on_each_pair's_order": {"agree": 2, "disagree": 2, "too_close_to_tell": 2}}, "all methods": {"on_each_member's_sign": {"agree": 4, "disagree": 0}, "on_each_pair's_order": {"agree": 1, "disagree": 2, "too_close_to_tell": 3}}, "r²SCAN+rVV10 against rev-vdW-DF2": {"on_each_member's_sign": {"agree": 4, "disagree": 0}, "on_each_pair's_order": {"agree": 2, "disagree": 1, "too_close_to_tell": 3}, "mean_difference": -6.25, "mean_absolute_difference_as_percent_of_the_mean_size": 8.0, "mean_absolute_difference_in_changes_between_members_as_percent_of_their_mean_size": 123.5}, "optB88-vdW against rev-vdW-DF2": {"on_each_member's_sign": {"agree": 4, "disagree": 0}, "on_each_pair's_order": {"agree": 2, "disagree": 2, "too_close_to_tell": 2}, "mean_difference": -50.0, "mean_absolute_difference_as_percent_of_the_mean_size": 7.1, "mean_absolute_difference_in_changes_between_members_as_percent_of_their_mean_size": 129.4}, "RPBE against rev-vdW-DF2": {"on_each_member's_sign": {"agree": 2, "disagree": 0}, "on_each_pair's_order": {"agree": 0, "disagree": 0, "too_close_to_tell": 1}, "mean_difference": 100.0, "mean_absolute_difference_as_percent_of_the_mean_size": 15.1, "mean_absolute_difference_in_changes_between_members_as_percent_of_their_mean_size": 133.3}}}, {"quantity": "the width of the film's window of self-limited growth up to 400 °C, in K (25 for each temperature in it)", "methods_and_checks": ["Our own mean-field simulations of thermal ALD on one face of the film, every 25 °C from 50 to 650 °C, with rate constants from plane-wave DFT: rev-vdW-DF2's structures and vibrations, and each functional's single points. Doses are 10 Pa of the precursor for 2 s and 100 Pa of each co-reactant for 10 s. optB88-vdW is close kin to rev-vdW-DF2, and RPBE has no dispersion, which can give a molecule a false barrier to landing. The model has only the film's own surface and buries free carbon only where a quantity says so, so it can miss the decomposition that ends a real window. It assumes that by-products never return, so that an uphill cycle can run, that a dose of Si or B limits itself, and that just one layer of a compound film can react in a cycle, and mixes freely. It also assumes that H and a co-reactant's own species don't crowd the precursor's, though in DFT's layers they do. Many windows rest on that, so a note gives rev-vdW-DF2's value with shared crowding where it differs. Each cycle has its own list of steps, whose choice can change a carbon-bearing precursor's growth hundreds of times, and decide whether there is any. A full layer can jam, since a step's products need their whole size in it, which can give a false lack of growth. Growth can be very sensitive to those sizes: making one residue 7% smaller cut one cycle's a hundredfold, and giving fragments that differ only in H their own sizes, in place of one, moved some onsets by over 200 K, in several functionals alike. Growth counts as the film's where it's near its composition, the precursor doesn't go on depositing with its residues, and no one foreign solid stays favoured, with over one atom a nm² of its foreign elements on the face, through all the doses (in unlimited growth, the precursor's) of the last cycle, or of most of the last ones where they swing. One usually is after some dose, so a real film may be impure. Growth doesn't count as self-limited where a longer dose of the precursor, or of a co-reactant with Al or Zn, was found to raise the deposit steeply, to several layers. All four functionals put every checked deposition from a halide, a carbonyl or RuO4 too far uphill, by about half of its enthalpy's mean size, so a lack of growth, or etching, may be false even where they agree. This model missed our pass mark against published processes (70% of each outcome right, and temperatures within 50 K, better than guessing their median and 75% in order). So did an earlier version, whose cases guided its changes. It ran at its own doses, on flat faces, and is fitted to no case, but wasn't built blind to any. Growth counted, self-limited or not, at any temperature that the paper tried, unless one foreign solid stayed favoured. The figures are rev-vdW-DF2's. Its new cases are too few for a pass. Of 6 processes that grew the metal, it grew it in 3, but all of those are just old cases with one more dose. In 6 that grew an oxide or a nitride, it grew no metal, but nothing else either. For 7 precursors, its temperatures of decomposition were a mean 219 K from the published ones (42% of the absolute temperature; +162 K with its sign), or 120 K (23%; +40 K) if their carbon can become graphite, against 85 K for guessing their median. Many of the published ones are only upper bounds, and one is disputed. On the old cases, which are no test of the changes, it grew the metal in 19 of the 24 that did (RPBE in 4, and rev-vdW-DF2 in 2 if every adsorbate crowds every other), and wrongly in 3 of the 11 that didn't. It was off by 78 K (16%; +58 K) in 18 lowest reported temperatures of growth, against 47 K for guessing, and by 267 K (50%; +255 K) in 8 of decomposition, or 126 K (24%; +37 K) with graphite, against 86 K. Temperatures outside 50 to 650 °C count as those ends, and without graphite 9 of the 15 precursors didn't decompose below 650 °C. Most of the processes that grew the metal burn the ligands of Ru, Rh or Ir, and none confirms the model's growth from a chloride, or of a silicide or an aluminide. The model also missed our pass mark on published processes for Co, Cu, Ni, Pt, W and four nitrides, with no silicide or aluminide among them. They were listed beforehand, but the model was then changed after runs on closely related cycles, and a few weren't calculated. In rev-vdW-DF2 it grew the metal in 13 of 15 that did (7 if every adsorbate crowds every other, and 4 in RPBE), though two of those were only a Cu precursor's own decomposition. The count stayed at 13 until more of nitrogen's steps were added, which made it 14, but that came after these results had been seen, so the gain is no test. It grew the metal in just 2 of 12 more that had been set aside as poorer tests. It grew a conducting nitride in 2 of 10 that did, and only from 450 °C. Of 28 that gave an oxide, another nitride or nothing, it wrongly grew the conductor in 11 (4 with that crowding), and nothing in 14. With O₂ or O₃ as the only co-reactant, all 12 processes of Co, Cu, Ni and W really gave oxides, but it gave the metal in 7. It was off by a mean 122 K (23% of the absolute temperature; +89 K with its sign) in 11 lowest reported temperatures of growth, most of all on the nitrides, against 79 K for guessing their median. In 11 temperatures of decomposition, many only bounds and none on Cu or Ni, it was off by 264 K (51%; +264 K), or 135 K (26%; +84 K) with graphite, against 66 K. Those figures count as 650 °C the 2 that didn't grow below that, and the 7 that didn't decompose (1 with graphite)."], "members": [{"member": "C49-TiSi₂(021)", "note": "The precursor's carbon has no sink in the model's main runs, so any that stays shuts the face, and limits the growth by assumption. A lack of deposition by the precursor alone, or a window's upper end, is therefore no sign that it's stable. In the other limit, if its carbon can also become graphite with no barrier, which may be too easy, the precursor alone first goes on depositing at 475 °C in rev-vdW-DF2. Only bare C atoms and chains become graphite, so any other fragments can jam the face, and delay that by over 100 K.", "rev-vdW-DF2": 0.0, "r²SCAN+rVV10": 0.0, "optB88-vdW": 0.0, "RPBE": 0.0}, {"member": "C54-TiSi₂(111)", "note": "The precursor's carbon has no sink in the model's main runs, so any that stays shuts the face, and limits the growth by assumption. A lack of deposition by the precursor alone, or a window's upper end, is therefore no sign that it's stable. In the other limit, if its carbon can also become graphite with no barrier, which may be too easy, the precursor alone first goes on depositing at 475 °C in rev-vdW-DF2. Only bare C atoms and chains become graphite, so any other fragments can jam the face, and delay that by over 100 K. Near or below the simulated amounts of C* and Si*, DFT's layers rebuild the face or react, so their saturation is unsure, and a real face may go on reacting.", "rev-vdW-DF2": 0.0, "r²SCAN+rVV10": 0.0, "optB88-vdW": 0.0, "RPBE": 0.0}, {"member": "C54-TiSi₂(131)", "note": "The precursor's carbon has no sink in the model's main runs, so any that stays shuts the face, and limits the growth by assumption. A lack of deposition by the precursor alone, or a window's upper end, is therefore no sign that it's stable. In the other limit, if its carbon can also become graphite with no barrier, which may be too easy, the precursor alone first goes on depositing at 425 °C in rev-vdW-DF2. Only bare C atoms and chains become graphite, so any other fragments can jam the face, and delay that by over 100 K. At 375 °C in optB88-vdW the cycles don't settle, but swing, and their mean is given. Such swings need the model's uniform layer, and may not be real.", "rev-vdW-DF2": 0.0, "r²SCAN+rVV10": 0.0, "optB88-vdW": 0.0, "RPBE": 0.0}, {"member": "TiSi(210)", "note": "At 525 °C in r²SCAN+rVV10 the deposit's ratio of Si to Ti is over an eighth off 1, so some or all of it is another silicide or the metal, though it counts as TiSi. The precursor's carbon has no sink in the model's main runs, so any that stays shuts the face, and limits the growth by assumption. A lack of deposition by the precursor alone, or a window's upper end, is therefore no sign that it's stable. In the other limit, if its carbon can also become graphite with no barrier, which may be too easy, the precursor alone first goes on depositing at 350 °C in rev-vdW-DF2. Only bare C atoms and chains become graphite, so any other fragments can jam the face, and delay that by over 100 K. At 375 to 400 °C in rev-vdW-DF2; 400 °C in optB88-vdW the cycles don't settle, but swing, and their mean is given. Such swings need the model's uniform layer, and may not be real. Up to 400 °C the film is etched as TiCl4 in only some functionals (375 to 400 °C in optB88-vdW), so that may be their error. In rev-vdW-DF2 at 375 °C a dose converts or removes nearly all of the main solid in the one layer within reach, so with a deeper reach it might go on.", "rev-vdW-DF2": 0.0, "r²SCAN+rVV10": 0.0, "optB88-vdW": 0.0, "RPBE": 0.0}, {"member": "Ti₅Si₃(0001)", "note": "The precursor's carbon has no sink in the model's main runs, so any that stays shuts the face, and limits the growth by assumption. A lack of deposition by the precursor alone, or a window's upper end, is therefore no sign that it's stable. In the other limit, if its carbon can also become graphite with no barrier, which may be too easy, the precursor alone still stops up to 650 °C in rev-vdW-DF2. Other residues, or fragments that don't reach bare C, can still shut the face, so that is no sign of stability either. Up to 400 °C the film is etched as TiCl4 in only some functionals (275 to 400 °C in rev-vdW-DF2; 300 to 400 °C in optB88-vdW), so that may be their error. In rev-vdW-DF2 at 350 to 400 °C a dose converts or removes nearly all of the main solid in the one layer within reach, so with a deeper reach it might go on.", "rev-vdW-DF2": 0.0, "r²SCAN+rVV10": 0.0, "optB88-vdW": 0.0, "RPBE": 0.0}], "agreement": {"margin": 25.0, "all methods but RPBE": {"on_each_member's_sign": {"agree": 0, "disagree": 0, "too_close_to_tell": 5}, "on_each_pair's_order": {"agree": 0, "disagree": 0, "too_close_to_tell": 10}}, "all methods": {"on_each_member's_sign": {"agree": 0, "disagree": 0, "too_close_to_tell": 5}, "on_each_pair's_order": {"agree": 0, "disagree": 0, "too_close_to_tell": 10}}, "r²SCAN+rVV10 against rev-vdW-DF2": {"on_each_member's_sign": {"agree": 0, "disagree": 0, "too_close_to_tell": 5}, "on_each_pair's_order": {"agree": 0, "disagree": 0, "too_close_to_tell": 10}, "mean_difference": 0.0, "mean_absolute_difference_as_percent_of_the_mean_size": null, "mean_absolute_difference_in_changes_between_members_as_percent_of_their_mean_size": null}, "optB88-vdW against rev-vdW-DF2": {"on_each_member's_sign": {"agree": 0, "disagree": 0, "too_close_to_tell": 5}, "on_each_pair's_order": {"agree": 0, "disagree": 0, "too_close_to_tell": 10}, "mean_difference": 0.0, "mean_absolute_difference_as_percent_of_the_mean_size": null, "mean_absolute_difference_in_changes_between_members_as_percent_of_their_mean_size": null}, "RPBE against rev-vdW-DF2": {"on_each_member's_sign": {"agree": 0, "disagree": 0, "too_close_to_tell": 5}, "on_each_pair's_order": {"agree": 0, "disagree": 0, "too_close_to_tell": 10}, "mean_difference": 0.0, "mean_absolute_difference_as_percent_of_the_mean_size": null, "mean_absolute_difference_in_changes_between_members_as_percent_of_their_mean_size": null}}}]}